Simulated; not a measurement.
{"property": "ideal shear strength", "host": "ZrN", "host_structure": "rock-salt", "load": "shear on (1 1 1) along [1 -1 0]", "series": ["Ideal strengths of rock-salt ZrN", "The ideal strength of rock-salt crystals in shear on (1 1 1) along [1 -1 0]"], "definition": "The crystal's (1 1 1) planes, whose normal is z, are sheared evenly towards [1 -1 0], which is x, with its atoms and the other five stresses relaxed. The ideal strength is the first peak of the true stress against the engineering strain, along a path that keeps the cell's periodicity and the symmetry that the load leaves. It is an upper bound for a crystal with no defects, and real ones usually fail far below it.", "method": "r²SCAN, PBEsol and RPBE each relaxed the crystal and followed its own path, in VASP 6.6.1 (a patched build), in a cell of 2 atoms with 5,832 k-points and Methfessel–Paxton smearing of 0.2 eV. All values are from plane waves to 600 eV and the PAW datasets Zr_sv_GW and N_GW_new. Stresses were corrected for the basis's Pulay stress. An optimiser of ours relaxed whatever the load's symmetry leaves free, until what was left should change the stress by about 1% or 0.02 GPa, though a point, even the peak, can be some 6% high where the crystal is about to give way. The highest point was then nudged, within that symmetry, and relaxed again more tightly. A fall of under 2% or 0.12 GPa isn't counted as a peak. The peak is the highest calculated point, so its strain can be off by half a step, and its stress can be about 2% low. The runs had no spin, and at the highest stress a start from parallel moments found no lower state. r²SCAN's path was tested near its highest stress, and further back if it was unstable there. The test took the phonons by finite displacements (Phonopy), at the 16 wavevectors of a supercell of 32 atoms with 162 k-points, and long waves in every direction from the elastic constants under that stress. It misses instabilities at other wavevectors, and any that has healed by that strain. Wavevectors are in the conventional cell's reciprocal vectors. There is no spin–orbit coupling, zero-point motion or temperature.", "known_errors": "On the cases calculated so far, the main method missed its check against published measurements, most of them taken from abstracts or at second hand: a crystal's lowest limit in shear differed from the stress at an indenter's first pop-in by 38% (1.9 GPa) at the median of 22 crystals, and was the higher in 12, and the order was right in 83% of the pairs whose measurements differ by over 30%. In a sample of cases, a finer k-mesh with less smearing moved most peaks by under 1%, but several metals' by up to 7%. Where a curve pauses, the mesh can also decide whether that pause counts as the first peak, and so change the value severalfold. Single points in a second code, our DFT code, on the same structures gave most peak stresses within 2%, and all over 1 GPa within 6%. A metal's first slope is less certain than its peak. ", "peak_stress_GPa": {"r2SCAN": 29.2, "PBEsol": 31.0, "RPBE": 25.2}, "agreement": "The methods span 5.8 GPa, or 20% of their mean size.", "strain_at_the_peak_percent": {"r2SCAN": 24.5, "PBEsol": 24.5, "RPBE": 24.5}, "how_the_path_ends": {"r2SCAN, PBEsol and RPBE": "The stress passes through a smooth peak."}, "earlier_instability": "In r²SCAN no tested phonon or long wave is clearly unstable at a strain of 21.0%, where the stress is 97% of its highest.", "peak_stress_over_modulus_under_this_load_r2SCAN": 0.17, "unstrained_crystal": {"space_group": "Fm-3m (225)", "conventional_cell_to_which_the_indices_refer": {"r2SCAN": {"a_ang": 4.586}, "PBEsol": {"a_ang": 4.553}, "RPBE": {"a_ang": 4.619}}, "modulus_under_this_load_from_the_elastic_constants_r2SCAN_GPa": 172, "the_same_from_a_parabola_through_the_path's_first_three_points_r2SCAN_GPa": 171, "structure_r2SCAN": {"cell_ang": [[-1.621, -0.936, 2.648], [1.621, -0.936, 2.648], [0.0, 1.872, 2.648]], "atoms_ang": ["Zr 0.000 0.000 0.000", "N 0.000 0.000 3.972"]}}, "path_r2SCAN": {"columns": ["strain_percent", "stress_GPa", "energy_meV_per_atom", "volume_change_percent", "strain_along_z_percent", "the_Zr–N_bond_that_stretches_most_ang"], "rows": ["0.0 | 0.0 | 0.0 | 0.0 | 0.0 | 2.293", "1.4 | 2.4 | 1.3 | 0.0 | 0.0 | 2.304", "3.5 | 6.01 | 7.9 | 0.1 | 0.1 | 2.321", "7.0 | 12.1 | 31.7 | 0.3 | 0.4 | 2.351", "10.5 | 17.7 | 71.0 | 0.8 | 1.1 | 2.384", "14.0 | 22.4 | 123.9 | 1.4 | 2.0 | 2.42", "17.5 | 26.1 | 187.5 | 2.2 | 3.0 | 2.462", "21.0 | 28.4 | 258.2 | 3.2 | 4.3 | 2.51", "24.5 | 29.2 | 331.5 | 4.5 | 5.8 | 2.566", "28.0 | 28.8 | 404.2 | 5.9 | 7.3 | 2.63", "31.5 | 26.8 | 471.5 | 7.7 | 9.0 | 2.705"]}, "tests_of_stability_r2SCAN": {"columns": ["strain_percent", "lowest_phonon", "stiffness_of_the_softest_long_wave_GPa"], "rows": ["21.0 | 1.38 THz at q = (0.5, 0.5, 0) | 36.6"]}, "path_PBEsol_strain_percent_and_stress_GPa": "0.0 0.0; 1.4 2.48; 3.5 6.19; 7.0 12.4; 10.5 18.3; 14.0 23.3; 17.5 27.2; 21.0 29.8; 24.5 31.0; 28.0 30.9; 31.5 29.2", "path_RPBE_strain_percent_and_stress_GPa": "0.0 0.0; 1.4 2.17; 3.5 5.43; 7.0 10.9; 10.5 15.9; 14.0 20.1; 17.5 23.2; 21.0 24.9; 24.5 25.2; 26.2 24.9; 28.0 24.2", "at_the_highest_stress_r2SCAN": {"space_group": "P-1 (2)", "stresses_xx_yy_zz_yz_xz_xy_GPa_tension_positive": [0.01, 0.0, -0.01, -0.01, 29.2, 0.03], "bonds_in_the_cell_with_their_lengths_unstrained_and_here_ang": ["2 Zr–N: 2.29 to 2.57", "2 Zr–N: 2.29 to 2.31", "2 Zr–N: 2.29 to 2.17"], "structure": {"cell_ang": [[-0.948, -0.824, 2.801], [2.314, -0.824, 2.801], [0.579, 1.933, 2.801]], "atoms_ang": ["Zr 0.000 0.000 0.000", "N 0.973 0.143 4.201"]}}, "run_times": ["r²SCAN relaxation of the crystal, in VASP (2 atoms): 193 s on 16 vCPUs (AMD EPYC).", "r²SCAN relaxations along the path, in VASP, 3 runs (2 atoms): 1,149 to 1,368 s each on 16 vCPUs (AMD EPYC).", "r²SCAN single point at the peak, and a trial of moments, in VASP (2 atoms): 746 s on 16 vCPUs (Intel Xeon).", "r²SCAN phonons and stiffness of the unstrained crystal, in VASP (32 atoms): 1,596 s on 32 vCPUs (AMD EPYC).", "r²SCAN phonons and stiffness of the strained crystal, in VASP (32 atoms): 5,367 s on 32 vCPUs (AMD EPYC).", "PBEsol relaxation of the crystal, in VASP (2 atoms): 30 s on 16 vCPUs (AMD EPYC).", "PBEsol relaxations along the path, in VASP, 2 runs (2 atoms): 454 to 1,237 s each on 16 vCPUs (AMD EPYC).", "RPBE relaxation of the crystal, in VASP (2 atoms): 33 s on 16 vCPUs (AMD EPYC).", "RPBE relaxations along the path, in VASP, 2 runs (2 atoms): 281 to 1,228 s each on 16 vCPUs (AMD EPYC)."]}